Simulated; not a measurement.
{"film": "amorphous In–Sn oxide (In:Sn = 9:1)", "defect": "an oxygen vacancy", "series": "Oxygen vacancies in amorphous In–Sn oxide (In:Sn = 9:1), from site to site", "method": "Plane-wave PAW DFT in our DFT code, at the one k-point (¼, ¼, ¼) and at the film's own fixed lattice. r²SCAN found the structures, with the middle of a smooth cutoff at 330 eV in the searches and then at 540 eV. HSE06, DD-PBE0 and HISS are single points at those structures, at 510 eV. DD-PBE0 has 1/ε∞ = 0.242 of exact exchange, by the film's calculated ε∞, and HISS is a double range-separated hybrid. An even number of electrons was relaxed without spin, and then tested for a lower magnetic state in r²SCAN, but in the hybrids only at saddles with a narrow gap. \"HSE06, relaxed\" is no single point, but has each structure converged again in HSE06. At each charge DFT relaxed starting structures about the site, and for a full shell that stayed there a learned potential proposed more. The lowest form at the site was taken, which needn't be the lowest in the cell. Where hops were searched, it then settled, step by step, into any lower minimum that it reaches with its electrons kept, either over less than 0.2 eV or, if that minimum is no hop away, by a way no higher than its lowest hop. Values are for the settled form unless they say otherwise. A vacancy lies at that O site of the perfect film which is left over when all O are matched to those by the least movement, so it can move while trapped electrons stay on some of the same metals. An ionised one often settles at another site, and its main level then includes that move. Annealing, which wasn't done, would let an ionised one find lower sites and the glass close up further about it, and so raise its levels. Where no other start held two electrons, some moved metals or an O by 1 to 3 Å to make room for them, and how fast such a form arises is unknown. A hop moves an O or H by over 1.5 Å to another site, or changes what an H is bonded to. It keeps any trapped electrons at every minimum and saddle on its way, and in r²SCAN has a barrier back of at least 0.15 eV. Its barrier is r²SCAN's highest saddle over the start, with no zero-point energy or correction for images. Where it has several, those within 0.1 eV of that one were tested too, and some lower ones, as where its prefactor is large. Its rate adds the waiting time over any of them that lengthens the wait by a quarter or more in some method. An untested one may still be the slowest. A rate is along that one way, and counts no time in any minimum but the start. A hop's end may fall further. A single hop may be undone, so these aren't the activation energies of diffusion. Climbing-image nudged elastic bands (NEBs) ran towards the likeliest neighbouring minima. A saddle was sought at each hump, and any that converged was relaxed down both sides, until saddles, or NEBs with no hump, joined the two ends, or a few rounds had run. The lowest hops found are given, with each sort of end in turn. Rates are from harmonic transition-state theory with quantum modes and no thermal expansion, times Skodje and Truhlar's tunnelling factor for a parabolic barrier. A prefactor is one saddle's rate divided by exp(−barrier/kT), so it includes the zero-point energy, which the barrier leaves out. Every method's rate has r²SCAN's prefactor, in which any other mode within 15 cm⁻¹ of zero counts as 15. The modes are the whole cell's, at the lower cutoff. Structures and charges are r²SCAN's. A metal counts as bonded to O and to H within 2.65 and 2.45 Å for In and 2.6 and 2.35 Å for Sn. A bond to O is broken or made if it passes that by 0.15 Å on both sides. Coordinates are in Å from the O, the vacant site, the H or the middle of two H.", "film's_making": "The film is modelled by 6 cubic and periodic cells of 153 atoms, with no surface and no hydrogen of their own. They're fully oxidised (In at +3, Sn at +4), so no cation dopes them, and they have no carriers. A learned potential cooled each from a melt, at 30 K/ps from 1,900 to 700 K, at no pressure. Its cations began mixed at random, and cells so small can't show whether they would separate. 6 more of this film's cells were dropped for beginning to crystallise. r²SCAN relaxed the cells to zero pressure, though a cube keeps a shear stress, mostly of 1 to 2 GPa, and aged them: it put a vacancy (neutral, and +2) or a proton at each O, or a hydride beside each metal atom, relaxed, undid that and relaxed again, and kept forms that were over 0.04 eV lower with no O–O or metal–metal bond. A wider search can still find lower ones. A sputtered or ALD film isn't made so, and its structure may differ.", "known_errors": "A random sample of defects was repeated, across some tens of amorphous oxides of In or Sn with various other cations. At the same structures, 55 r²SCAN barriers differed in VASP by 0.04 eV (root mean square; 5% of their mean). Against the RPA at the same structures, 227 barriers differed by 14% of their mean in r²SCAN, 8% in HSE06, 7% in DD-PBE0 and 18% in HISS (root mean squares). On average r²SCAN's were 7% lower, and HISS's 7% higher. The following tests are of the same methods in amorphous In–Ga–Zn oxides, and not in this film. At 34 sites r²SCAN's search was repeated with twice the effort and another seed. Of their 50 lowest barriers, 37 stayed within 0.05 eV. The rest moved by a median of 24%, and three several-fold, mostly as the defect began in another form. At the full cutoff and with opposite finite differences, 12 hops' r²SCAN prefactors moved by 0.08 of a decade (root mean square; 20%), but the harmonic approximation itself wasn't tested. Converged again in cells eight times as large, in r²SCAN at the lower cutoff, 61 barriers moved by 0.10 eV (root mean square; 12% of their mean), and most where the defect rearranges the film widely. Nine more had saddles whose filled level lay over r²SCAN's conduction edge or within 0.3 eV of it, and at least four of those ionised. Even with their electrons kept at the defect, the nine fell by 25% on average (17% in HSE06 at those structures), and two by over 75%. ", "lab_check": "Nothing that this method gives for defects in this film has been checked against measurements. Against six measured amorphous oxides with Sn or Mg, HSE06's gaps were on average 31% too narrow, and HISS's and DD-PBE0's 12 and 15% off (root mean squares). What follows is of the same method in oxides of In, Ga and Zn alone. We found no measured barrier or rate that is known to be this defect's, so these values are unchecked. Models of films' anneals and transistors' drift that were built on like calculations have missed their tests against measurements.", "cell": {"atoms": "In54 Sn6 O93", "side_Å": 12.55, "film's_density_g/cm³": 6.94}, "site": "cell 5, site 123 (In2Sn), an O that was chosen at random, apart from its cell's others", "charges": [{"charge": "+2", "start": {"vacant_O_site_in_the_perfect_film,_which_isn't_the_chosen_one": {"its_metals_(and_how_many_O_each_has)": "In at 2.10 Å (6 O), In at 2.12 Å (6 O), In at 2.13 Å (6 O)", "Bader_charge_e": -1.28, "electron's_potential_energy_over_the_mean_at_O_eV": 0.4}}, "search": "12 relaxations at neighbouring places, 13 NEBs and 10 saddles", "hops": [{"hop": "the vacancy moves", "saddles_on_the_way": 1, "film's_change": {"furthest_move": "O by 2.23 Å", "move_over_0.5_Å": "5 O, 2 In and 1 Sn", "bonds_broken": "6 In–O and 1 Sn–O", "bonds_made": "4 In–O and 1 Sn–O"}, "saddle": {"its_unstable_mode_moves_most": "O", "moving_O's_metals": "In at 2.02 Å (5 O), In at 2.07 Å (5 O), In at 2.22 Å (6 O)", "atoms_within_3.5_Å_of_the_moving_O_xyz": "O 0.00 0.00 0.00; In -1.28 0.70 1.39; In 0.22 -0.83 -1.88; In 1.88 0.47 1.08; O 0.47 -0.44 2.47; In 0.48 -2.36 1.33; O 2.59 0.54 -0.92; O 0.37 -2.72 -0.70; O -0.05 1.06 -2.65; O 1.28 2.60 0.80; In 1.36 2.32 -1.45; O 2.54 -1.62 0.90; O -3.13 0.91 0.22", "imaginary_wavenumber_cm⁻¹": 90}, "end": {"metals_about_the_emptied_site": "In3"}, "end_over_the_start_eV": {"r²SCAN": 0.53, "HSE06": 0.48, "DD-PBE0": 0.48, "HISS": 0.46, "HSE06, relaxed": 0.46}, "barrier_eV": {"r²SCAN": 0.8, "HSE06": 0.68, "DD-PBE0": 0.69, "HISS": 0.6, "HSE06, relaxed": 0.67}, "barrier's_range_across_methods": {"eV": 0.2, "percent_of_their_mean": 29}, "zero-point_change_eV": 0.03, "rates": {"100 °C": {"prefactor_THz": 4.3, "log10_of_the_rate_per_second": {"r²SCAN": 1.8, "HSE06": 3.4, "DD-PBE0": 3.3, "HISS": 4.5, "HSE06, relaxed": 3.6}, "range_in_decades": 2.7}, "250 °C": {"prefactor_THz": 5.2, "log10_of_the_rate_per_second": {"r²SCAN": 5.0, "HSE06": 6.1, "DD-PBE0": 6.1, "HISS": 6.9, "HSE06, relaxed": 6.3}, "range_in_decades": 1.9}, "400 °C": {"prefactor_THz": 5.7, "log10_of_the_rate_per_second": {"r²SCAN": 6.8, "HSE06": 7.6, "DD-PBE0": 7.6, "HISS": 8.3, "HSE06, relaxed": 7.7}, "range_in_decades": 1.5}}}, {"hop": "the vacancy moves", "saddles_on_the_way": 3, "at_the_highest": "a rearrangement on the way", "film's_change": {"furthest_move": "O by 3.07 Å", "move_over_0.5_Å": "5 O and 3 In", "bonds_broken": "6 In–O and 1 Sn–O", "bonds_made": "9 In–O and 2 Sn–O"}, "saddle": {"its_unstable_mode_moves_most": "O", "moving_O's_metals": "In at 2.09 Å (5 O), In at 2.12 Å (6 O), In at 2.19 Å (6 O)", "atoms_within_3.5_Å_of_the_moving_O_xyz": "O 0.00 0.00 0.00; In 0.11 1.69 -1.23; In -0.56 -2.00 -0.43; In 0.28 0.00 2.17; O 2.20 1.26 -0.44; O -0.21 -2.09 1.78; Sn 2.13 -0.80 -1.62; O -1.77 0.63 2.13; O 0.37 -1.56 -2.47; O -2.52 -1.32 -0.87; O 1.77 -2.36 -0.36; O -1.26 0.97 -2.67; In -3.13 -0.35 0.82; O -0.37 3.29 0.12; O 2.27 -0.83 2.31; O 0.81 2.17 2.45", "imaginary_wavenumber_cm⁻¹": 91}, "end": {"metals_about_the_emptied_site": "In4"}, "end_over_the_start_eV": {"r²SCAN": 0.4, "HSE06": 0.46, "DD-PBE0": 0.45, "HISS": 0.52, "HSE06, relaxed": 0.44}, "barrier_eV": {"r²SCAN": 0.85, "HSE06": 0.87, "DD-PBE0": 0.87, "HISS": 0.94, "HSE06, relaxed": 0.87}, "barrier's_range_across_methods": {"eV": 0.09, "percent_of_their_mean": 10}, "zero-point_change_eV": -0.02, "other_saddles_that_slow_it": [{"over_r²SCAN's_highest_eV": {"r²SCAN": -0.09, "HSE06": -0.12, "DD-PBE0": -0.12, "HISS": -0.15}, "imaginary_wavenumber_cm⁻¹": 82, "zero-point_change_eV": -0.01, "prefactor_THz": {"100 °C": 12.0, "250 °C": 12.0, "400 °C": 12.0}}], "rates": {"100 °C": {"prefactor_THz": 23.0, "log10_of_the_rate_per_second": {"r²SCAN": 1.9, "HSE06": 1.6, "DD-PBE0": 1.6, "HISS": 0.7, "HSE06, relaxed": 1.6}, "range_in_decades": 1.2}, "250 °C": {"prefactor_THz": 23.0, "log10_of_the_rate_per_second": {"r²SCAN": 5.1, "HSE06": 4.9, "DD-PBE0": 4.9, "HISS": 4.3, "HSE06, relaxed": 4.9}, "range_in_decades": 0.8}, "400 °C": {"prefactor_THz": 23.0, "log10_of_the_rate_per_second": {"r²SCAN": 6.9, "HSE06": 6.7, "DD-PBE0": 6.8, "HISS": 6.3, "HSE06, relaxed": 6.7}, "range_in_decades": 0.6}}, "notes": ["Its rates count the other saddle given too, while the barrier and the prefactor beside them are those of r²SCAN's highest alone. A height over it is from single points at both saddles, as the search left them, with spin tested only at a narrow gap. Relaxed HSE06 takes HSE06's."]}, {"hop": "the vacancy moves", "saddles_on_the_way": 1, "film's_change": {"furthest_move": "O by 2.81 Å", "move_over_0.5_Å": "7 O and 2 In", "bonds_broken": "4 In–O and 2 Sn–O", "bonds_made": "3 In–O and 2 Sn–O"}, "saddle": {"its_unstable_mode_moves_most": "O", "moving_O's_metals": "In at 2.07 Å (4 O), In at 2.10 Å (5 O), In at 2.26 Å (6 O)", "atoms_within_3.5_Å_of_the_moving_O_xyz": "O 0.00 0.00 0.00; In 1.85 -0.85 -0.36; In -0.21 1.83 1.01; In -1.55 -1.26 1.05; O -1.42 0.67 2.20; O -2.24 -1.14 -0.98; Sn -2.02 0.52 -2.07; O 1.87 2.26 0.67; O 1.05 -2.39 -1.54; O -1.21 2.92 -0.41; O 2.66 0.40 -1.82; O 2.23 -2.07 1.21; O -0.66 -0.60 -3.16; In -0.98 -2.71 -1.90; O -0.57 -2.30 2.57", "imaginary_wavenumber_cm⁻¹": 29}, "end": {"metals_about_the_emptied_site": "In3Sn"}, "end_over_the_start_eV": {"r²SCAN": 1.24, "HSE06": 1.24, "DD-PBE0": 1.23, "HISS": 1.26, "HSE06, relaxed": 1.22}, "barrier_eV": {"r²SCAN": 1.78, "HSE06": 1.78, "DD-PBE0": 1.78, "HISS": 1.81}, "barrier's_range_across_methods": {"eV": 0.03, "percent_of_their_mean": 2}, "zero-point_change_eV": 0.0, "rates": {"100 °C": {"prefactor_THz": 3.5, "log10_of_the_rate_per_second": {"r²SCAN": -11.5, "HSE06": -11.5, "DD-PBE0": -11.5, "HISS": -11.9}, "range_in_decades": 0.5}, "250 °C": {"prefactor_THz": 3.8, "log10_of_the_rate_per_second": {"r²SCAN": -4.6, "HSE06": -4.6, "DD-PBE0": -4.5, "HISS": -4.9}, "range_in_decades": 0.3}, "400 °C": {"prefactor_THz": 4.0, "log10_of_the_rate_per_second": {"r²SCAN": -0.8, "HSE06": -0.7, "DD-PBE0": -0.7, "HISS": -1.0}, "range_in_decades": 0.3}}, "notes": ["At the saddle, a run in relaxed HSE06 failed."]}]}], "note_on_the_runs": "A run of rough relaxations has up to four, with the time of all and the steps of the longest.", "run_times": ["rough r²SCAN relaxations of a search, in our DFT code, 3 runs (152 atoms): 320 to 1,075 s each on 4 vCPUs (AMD EPYC, Intel Xeon).", "rough r²SCAN bands, with their saddles and descents, in our DFT code, 13 runs (152 atoms): 299 to 2,146 s each on 4 vCPUs (AMD EPYC, Intel Xeon).", "r²SCAN saddle search and single point, in our DFT code, 3 runs (152 atoms): 195 to 548 s each on 8 vCPUs (AMD EPYC, Intel Xeon).", "single points in HSE06, DD-PBE0, HISS, with the search for lower states, in our DFT code, 6 runs (152 atoms): 34 to 46 s each on one H100.", "HSE06 saddle search and single point, in our DFT code, 2 runs (152 atoms): 25 to 31 s each on one H100.", "r²SCAN relaxation and single point, in our DFT code, 3 runs (152 atoms): 166 to 316 s each on 8 vCPUs (AMD EPYC, Intel Xeon).", "HSE06 relaxation and single point, in our DFT code, 3 runs (152 atoms): 20 to 25 s each on one H100.", "the whole cell's rough r²SCAN force constants, by finite differences, in our DFT code, 4 runs (152 atoms): 127 to 208 s each on one H100.", "the whole cell's rough r²SCAN force constants, by finite differences, in our DFT code (152 atoms): 3,886 s on 16 vCPUs (AMD EPYC).", "single points in r²SCAN, HSE06, DD-PBE0, HISS, with the search for lower states, in our DFT code, 2 runs (152 atoms): 55 to 60 s each on one H100."]}